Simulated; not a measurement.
{"property": "how strain changes a point defect's energies", "host": "hexagonal La2O3", "formula": "La2O3", "defect": "F on a site of O paired with Zr on a site of La", "symbol": "F_O–Zr_La", "method": "Plane-wave PAW DFT, in a supercell of 120 sites with one k-point away from Γ, Gaussian smearing of 0.01 eV and no symmetry, at 0 K and without vibrations, dispersion or spin–orbit coupling. Each charge starts from its own lowest site, structure and spin, which a search of many sites, rebonded shapes and random moves had found in r²SCAN and HSE06, without strain and with an older build. HSE06 relaxed the atoms to 0.005 eV/Å without strain, and to 0.01 at each strain of the series. DD-r²SCAN and r²SCAN each moved the atoms again, without strain. Each method has its own lattice and elastic constants, and its cutoff's middle is 510 eV in HSE06, 570 eV in DD-r²SCAN and 570 eV in r²SCAN. DD-r²SCAN is a dielectric-dependent global hybrid on r²SCAN, whose 22.5% of exact exchange is the inverse of r²SCAN's optical permittivity. Each relaxed cell was searched for lower electronic states, with an open shell's net spin held. A strained one starts from the unstrained structure and magnetic order, so another form may come lower under strain. Dipoles come from the stress less the perfect supercell's, averaged over the defect's own symmetry. Charged formation energies have Kumagai and Oba's correction, with r²SCAN's static permittivity and its slope in the strain. Their dipoles take the band edge's own slope, in place of the program's estimated offset.", "known_error": "Against measurements, and as a share of their mean size, HSE06 missed the volumes of 12 dopants in Si, Ge, GaAs and diamond by 20% on average, the pressure shifts of 16 levels in Si, Ge, GaAs and InP by 19%, and the traceless dipoles of 6 defects in Si and diamond by 26%, with every clear sign right. Most of those levels' shifts are largely the band's own. No other host was checked, and so no oxide or nitride.", "definitions": "Strain and stress are positive in tension. The conventional cell's a lies along x and its b in the plane of x and y, and tensors are listed as xx, yy, zz, yz, xz and xy. The elastic dipole is minus the formation energy's slope in the strain, with the atoms' chemical potentials fixed. The relaxation volume is that energy's slope in the pressure, where 1 Å³ is 6.24 meV/GPa. It's the crystal's change of volume at a fixed number of sites. An atom's listed neighbours are only its nearest, and may leave out bonds that are over about a tenth longer. A charged defect's values depend on where its electrons go, and have the Fermi level tied to the valence band's top unless they name the conduction band. Where a strain splits either edge, dipoles and slopes take its mean, while the series takes the highest valence state and the lowest conduction one. In this host two valleys of the valence band's top are nearly level, so its slope is a blend of theirs. Under biaxial strain the crystal is a film on the named plane with a free face, and under uniaxial stress a bar along the named direction with free sides, both by linear elasticity. Slopes are for the printed orientation under each equivalent plane or direction. The series takes at each sign the one that lowers the energy most, as if the defect could turn. Each charge is oriented and turned by itself, so the difference of two charges' printed slopes needn't be a level's. The values hold only for the printed form and its copies under the host's symmetry. Any form on an unlike site or along an unlike bond wasn't strained, though it can lie close in energy and have slopes of the other sign.", "notes": ["By the search it can also take the charge -2 and -1, at which it wasn't strained.", "All the methods share a supercell and k-point that needn't have the host's symmetry. Where an unpaired electron has nearly equal orbitals to choose from, that can pick one or turn the dipole.", "At a biaxial strain of -2% in HSE06, the charge 0 may have changed its form, as an atom moved 0.44 Å."], "host_crystal": {"space_group": "P-3m1", "a_b_c_Å": {"HSE06": [3.919, 3.919, 6.139], "DD-r²SCAN": [3.923, 3.923, 6.111], "r²SCAN": [3.935, 3.935, 6.127]}, "volume_per_atom_Å3": {"HSE06": 16.33, "DD-r²SCAN": 16.29, "r²SCAN": 16.43}, "bulk_modulus_GPa": {"HSE06": 117, "DD-r²SCAN": 121, "r²SCAN": 116}, "elastic_constants_in_HSE06_GPa": {"C11": 215, "C12": 127, "C13": 83, "C14": 35, "C24": -35, "C33": 138, "C44": 63, "C56": 35, "C66": 44}, "band_gap_eV": {"HSE06": 5.28, "DD-r²SCAN": 6.05, "r²SCAN": 4.23}, "gap_under_pressure_meV_per_GPa": {"HSE06": 5.2, "DD-r²SCAN": 3.0, "r²SCAN": 1.8}, "dipole_to_add_per_unit_charge_for_the_conduction_band_in_HSE06_eV": [3.6, 3.6, -1.3, 0.0, 0.0, 0.0]}, "states": [{"charge": 2, "net_spin_μB": 0, "structure_in_HSE06": {"point_group_within_0.1_Å": "1", "in_words": "One Zr has 5 O at 2.03 to 2.15 Å, and lies 0.37 Å from a site of La, which in the perfect crystal has 7 neighbours at a mean 2.53 Å. One F has 5 La at 2.64 to 2.89 Å and 5 O at 2.95 to 3.13 Å, and lies 0.22 Å from a site of O, which in the perfect crystal has 6 neighbours at a mean 2.73 Å. The host's other largest moves are O by 0.64 Å and O by 0.53 Å.", "nearest_atoms_Å": ["F -1.13 0.61 -0.96", "Zr 1.13 -0.61 0.96", "O -0.67 -1.55 1.01", "O 2.74 -1.79 1.35", "O 0.85 1.39 1.34", "O 1.02 -0.66 3.04", "O 2.40 0.17 -0.58", "La -3.06 1.64 -2.43", "La 0.94 1.57 -2.40", "La -1.04 2.79 0.69", "La -2.99 -0.70 0.63", "La -1.02 -1.88 -2.42", "O -1.02 2.69 -3.04", "O -2.93 -0.64 -3.03", "O -2.95 1.56 1.29"]}, "Bader_charges_and_volumes_in_HSE06": "Zr +2.62 e and 11.6 Å³; F -0.87 e and 13.9 Å³; the perfect host's La +2.13 e and 18.6 Å³; the perfect host's O -1.42 e and 14.8 Å³", "elastic_dipole_eV": {"HSE06": [-5.0, -3.4, 0.6, 1.2, 1.1, -1.1], "DD-r²SCAN": [-6.4, -4.9, -0.5, 1.1, 1.2, -1.3], "r²SCAN": [-6.8, -5.5, 0.6, 1.0, 1.1, -1.2]}, "relaxation_volume_Å3": {"HSE06": -1.7, "DD-r²SCAN": -3.1, "r²SCAN": -2.6}, "relaxation_volume_with_the_Fermi_level_at_the_conduction_band_Å3": {"HSE06": 0.0, "DD-r²SCAN": -2.2, "r²SCAN": -2.0}, "slopes_of_the_formation_energy": {"meV_per_%_of_biaxial_strain": {"(0 0 1)": {"HSE06": 90, "DD-r²SCAN": 107, "r²SCAN": 132}}, "meV_per_%_of_strain_under_uniaxial_stress": {"[1 0 0]": {"HSE06": 40, "DD-r²SCAN": 41, "r²SCAN": 44}, "[1 1 0]": {"HSE06": 28, "DD-r²SCAN": 36, "r²SCAN": 40}, "[0 1 0]": {"HSE06": -22, "DD-r²SCAN": -15, "r²SCAN": -8}}}}, {"charge": 1, "net_spin_μB": 1, "structure_in_HSE06": {"point_group_within_0.04_Å": "1", "in_words": "One Zr has 5 O at 2.05 to 2.16 Å, and lies 0.47 Å from a site of La, which in the perfect crystal has 7 neighbours at a mean 2.53 Å. One F has 5 La at 2.62 to 2.90 Å and 5 O at 2.95 to 3.10 Å, and lies 0.23 Å from a site of O, which in the perfect crystal has 6 neighbours at a mean 2.73 Å. The host's other largest moves are O by 0.62 Å and O by 0.45 Å. The largest moments, in μB, are 0.33 on Zr.", "nearest_atoms_Å": ["F -1.19 0.57 -0.98", "Zr 1.19 -0.57 0.99", "O 2.71 -1.92 1.31", "O 0.73 1.41 1.30", "O 2.40 0.17 -0.59", "O 0.93 -0.73 3.11", "O -0.71 -1.59 1.11", "La -3.09 1.61 -2.46", "La 0.91 1.55 -2.41", "La -2.97 -0.72 0.64", "La -1.09 2.78 0.67", "La -1.04 -1.93 -2.44", "O -1.05 2.65 -3.07", "O -2.95 -0.67 -3.06", "O -2.99 1.54 1.27"]}, "Bader_charges_and_volumes_in_HSE06": "Zr +2.31 e and 14.3 Å³; F -0.87 e and 14.0 Å³", "elastic_dipole_eV": {"HSE06": [-3.2, -0.8, 0.0, 1.3, 1.1, -1.3], "DD-r²SCAN": [-4.6, -1.9, -1.1, 1.4, 1.2, -1.7], "r²SCAN": [-4.7, -2.4, -0.6, 1.2, 1.1, -1.5]}, "relaxation_volume_Å3": {"HSE06": -1.1, "DD-r²SCAN": -2.5, "r²SCAN": -2.3}, "relaxation_volume_with_the_Fermi_level_at_the_conduction_band_Å3": {"HSE06": -0.2, "DD-r²SCAN": -2.0, "r²SCAN": -2.0}, "slopes_of_the_formation_energy": {"meV_per_%_of_biaxial_strain": {"(0 0 1)": {"HSE06": 39, "DD-r²SCAN": 50, "r²SCAN": 62}}, "meV_per_%_of_strain_under_uniaxial_stress": {"[1 0 0]": {"HSE06": 39, "DD-r²SCAN": 43, "r²SCAN": 41}, "[1 1 0]": {"HSE06": 18, "DD-r²SCAN": 25, "r²SCAN": 26}, "[0 1 0]": {"HSE06": -37, "DD-r²SCAN": -38, "r²SCAN": -31}}}}, {"charge": 0, "net_spin_μB": 0, "structure_in_HSE06": {"point_group_within_0.1_Å": "1", "in_words": "One F has 5 La at 2.60 to 2.90 Å and 5 O at 2.94 to 3.08 Å, and lies 0.25 Å from a site of O, which in the perfect crystal has 6 neighbours at a mean 2.73 Å. One Zr has 5 O at 2.05 to 2.27 Å, and lies 0.53 Å from a site of La, which in the perfect crystal has 7 neighbours at a mean 2.53 Å. The host's other largest moves are O by 0.60 Å, O by 0.40 Å and O by 0.32 Å.", "nearest_atoms_Å": ["F 1.23 -0.56 0.99", "Zr -1.23 0.55 -1.00", "O -0.68 -1.41 -1.26", "O -2.68 1.98 -1.26", "O -2.42 -0.17 0.59", "O -0.85 0.79 -3.13", "O 0.76 1.63 -1.13", "La 3.11 -1.59 2.47", "La 2.96 0.74 -0.64", "La -0.90 -1.54 2.40", "La 1.11 -2.77 -0.66", "La 1.05 1.95 2.44", "O 1.06 -2.63 3.07", "O 2.96 0.69 3.07", "O 3.01 -1.52 -1.26", "O -0.88 3.25 1.07"]}, "Bader_charges_and_volumes_in_HSE06": "F -0.87 e and 14.0 Å³; Zr +2.01 e and 15.9 Å³", "elastic_dipole_eV": {"HSE06": [0.0, 2.7, -0.2, 1.5, 1.3, -1.2], "DD-r²SCAN": [-1.2, 1.7, -1.5, 1.6, 1.5, -1.5], "r²SCAN": [-1.3, 1.4, -1.7, 1.4, 1.4, -1.5]}, "relaxation_volume_Å3": {"HSE06": 0.6, "DD-r²SCAN": -1.2, "r²SCAN": -1.5}, "slopes_of_the_formation_energy": {"meV_per_%_of_biaxial_strain": {"(0 0 1)": {"HSE06": -29, "DD-r²SCAN": -24, "r²SCAN": -23}}, "meV_per_%_of_strain_under_uniaxial_stress": {"[1 0 0]": {"HSE06": 32, "DD-r²SCAN": 32, "r²SCAN": 29}, "[1 1 0]": {"HSE06": 4, "DD-r²SCAN": 8, "r²SCAN": 9}, "[0 1 0]": {"HSE06": -51, "DD-r²SCAN": -54, "r²SCAN": -51}}}}], "levels": [{"transition": "(+2/+1)", "above_the_valence_band_eV": {"HSE06": 4.64, "DD-r²SCAN": 5.14, "r²SCAN": 3.86}, "growth_of_its_distance_from_the_valence_band_meV_per_GPa": {"HSE06": 4, "DD-r²SCAN": 4, "r²SCAN": 2}, "growth_of_its_distance_from_the_conduction_band_meV_per_GPa": {"HSE06": 1, "DD-r²SCAN": -1, "r²SCAN": 0}}, {"transition": "(+1/0)", "above_the_valence_band_eV": {"HSE06": 4.68, "DD-r²SCAN": 5.23, "r²SCAN": 3.91}, "growth_of_its_distance_from_the_valence_band_meV_per_GPa": {"HSE06": 10, "DD-r²SCAN": 8, "r²SCAN": 5}, "growth_of_its_distance_from_the_conduction_band_meV_per_GPa": {"HSE06": -5, "DD-r²SCAN": -5, "r²SCAN": -3}}], "agreement_of_the_methods": "Each of the defect's volumes and slopes has 3 methods. Of the 19 that aren't close to zero, they differ on the sign of 1 (the volume of the charge 0), and their range is a median 35% of the largest size. They agree on the order of the charges' volumes.", "series_in_HSE06": {"hydrostatic_pressure": {"volume_change_%": [-1.5, 0.0, 1.5], "pressure_GPa": [1.81, 0.0, -1.7], "band_gap_eV": [5.284, 5.28, 5.272], "charge_+2": {"change_in_formation_energy_meV": [-24, 0, 5], "the_same_at_the_conduction_band_meV": [-16, 0, -10], "mean_distance_from_Zr_to_its_5_nearest_O_Å": [2.071, 2.071, 2.071], "mean_distance_from_F_to_its_5_nearest_La_Å": [2.735, 2.748, 2.761]}, "charge_+1": {"change_in_formation_energy_meV": [-18, 0, 0.0], "the_same_at_the_conduction_band_meV": [-13, 0, -8], "mean_distance_from_Zr_to_its_5_nearest_O_Å": [2.105, 2.107, 2.107], "mean_distance_from_F_to_its_5_nearest_La_Å": [2.73, 2.747, 2.763]}, "charge_0": {"change_in_formation_energy_meV": [-2, 0, -17], "mean_distance_from_F_to_its_5_nearest_La_Å": [2.728, 2.745, 2.762], "mean_distance_from_Zr_to_its_5_nearest_O_Å": [2.13, 2.132, 2.135]}, "(+2/+1)_above_the_valence_band_eV": [4.65, 4.643, 4.638], "(+1/0)_above_the_valence_band_eV": [4.691, 4.675, 4.658]}, "biaxial_strain_on_(0 0 1)": {"strain_%": [-2.0, -1.0, 0.0, 1.0, 2.0], "stress_GPa": [-5.24, -2.52, 0.0, 2.3, 4.39], "volume_change_per_unit_strain": 0.79, "band_gap_eV": [5.377, 5.353, 5.28, 5.163, 5.05], "rise_of_the_valence_top_beyond_its_mean_slope_meV": [62, 15, 0, 29, 56], "charge_+2": {"change_in_formation_energy_meV": [-98, -71, 0, 137, 241], "the_same_at_the_conduction_band_meV": [97, 76, 0, -96, -218], "mean_distance_from_Zr_to_its_5_nearest_O_Å": [2.063, 2.067, 2.071, 2.073, 2.074], "mean_distance_from_F_to_its_5_nearest_La_Å": [2.726, 2.738, 2.748, 2.757, 2.767]}, "charge_+1": {"change_in_formation_energy_meV": [-51, -33, 0, 58, 89], "the_same_at_the_conduction_band_meV": [46, 40, 0, -58, -141], "mean_distance_from_Zr_to_its_5_nearest_O_Å": [2.092, 2.101, 2.107, 2.111, 2.114], "mean_distance_from_F_to_its_5_nearest_La_Å": [2.726, 2.737, 2.747, 2.756, 2.766]}, "charge_0": {"change_in_formation_energy_meV": [12, 20, 0, -40, -103], "mean_distance_from_F_to_its_5_nearest_La_Å": [2.712, 2.735, 2.745, 2.755, 2.766], "mean_distance_from_Zr_to_its_5_nearest_O_Å": [2.097, 2.121, 2.132, 2.143, 2.153]}, "(+2/+1)_above_the_valence_band_eV": [4.69, 4.681, 4.643, 4.565, 4.491], "(+1/0)_above_the_valence_band_eV": [4.739, 4.729, 4.675, 4.578, 4.484], "notes": ["At +2%, the two levels of the charge +1 are in reverse order, so it isn't stable at any Fermi level there."]}, "uniaxial_stress_along_[1 0 0]_unless_another_is_named": {"strain_%": [-1.0, 0.0, 1.0], "stress_GPa": [-0.83, 0.0, 0.81], "volume_change_per_unit_strain": 0.13, "band_gap_eV": [5.257, 5.28, 5.249], "rise_of_the_valence_top_beyond_its_mean_slope_meV": [35, 0, 14], "charge_+2": {"direction": ["[1 0 0]", null, "[0 1 0]"], "change_in_formation_energy_meV": [29, 0, 4], "the_same_at_the_conduction_band_meV": [-17, 0, -58], "mean_distance_from_Zr_to_its_5_nearest_O_Å": [2.068, 2.071, 2.069], "mean_distance_from_F_to_its_5_nearest_La_Å": [2.752, 2.748, 2.744]}, "charge_+1": {"direction": ["[1 0 0]", null, "[0 1 0]"], "change_in_formation_energy_meV": [-5, 0, -24], "the_same_at_the_conduction_band_meV": [-28, 0, -55], "mean_distance_from_Zr_to_its_5_nearest_O_Å": [2.105, 2.107, 2.108], "mean_distance_from_F_to_its_5_nearest_La_Å": [2.751, 2.747, 2.744]}, "charge_0": {"direction": ["[1 0 0]", null, "[0 1 0]"], "change_in_formation_energy_meV": [-32, 0, -52], "mean_distance_from_F_to_its_5_nearest_La_Å": [2.749, 2.745, 2.743], "mean_distance_from_Zr_to_its_5_nearest_O_Å": [2.13, 2.132, 2.135]}, "(+2/+1)_above_the_valence_band_eV": [4.61, 4.643, 4.615], "(+1/0)_above_the_valence_band_eV": [4.648, 4.675, 4.648]}}, "run_times": ["HSE06 relaxation and search for lower states of the perfect supercell, in the DFT code (120 atoms): 48 s on one H200.", "HSE06 relaxation and search for lower states, in the DFT code, 3 runs (120 atoms): 31 to 40 s each on one H100.", "HSE06 relaxations and searches for lower states under strain of the perfect supercell, in the DFT code, 4 runs (120 atoms): 47 to 87 s each on one H200.", "HSE06 relaxations and searches for lower states under strain, in the DFT code, 3 runs (120 atoms): 216 to 255 s each on one H100.", "DD-r²SCAN relaxation and search for lower states of the perfect supercell, in the DFT code (120 atoms): 39 s on one H200.", "DD-r²SCAN relaxation and search for lower states, in the DFT code, 3 runs (120 atoms): 42 to 66 s each on one H100.", "r²SCAN relaxation and search for lower states of the perfect supercell, in the DFT code (120 atoms): 177 s on 8 vCPUs (AMD EPYC).", "r²SCAN relaxation and search for lower states, in the DFT code, 3 runs (120 atoms): 471 to 660 s each on 8 vCPUs (AMD EPYC 9755)."]}